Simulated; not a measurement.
{"formula": "Y2Pt4CuAs3", "space_group": "P-4m2", "property": "orbital make-up of the electronic states", "method": {"name": "r²SCAN, with Löwdin's projections of the states", "program": "our DFT code", "known_error": "In our tests on 61 crystals, our DFT code and VASP agreed within 0.05 eV on a centre and 1 point on a share nine times in ten, but another choice of orbitals often changes a share by 10 to 60% of itself, and typically moves a centre by 0.1 eV, or by 0.3 for an early metal's d and 0.7 for a metal's p."}, "notes": ["Our DFT code projects the states on free atoms' orbitals, made orthogonal by Löwdin's method, and our own script averages over energy, so counts and shares are approximate.", "A shell's centre is the mean energy of the middle 80% of its filled states, over all its element's atoms, and its marks are the means around their 10% and 90% points. Its count includes its share of the bonds, so a formally empty shell has one too.", "Energies are from the Fermi level, and states are counted down to −12 eV, or −17 for Y 4d, As 4s and As 4p. A shell may have gaps between its marks, so its centre is a mean and needn't be a level. Weight in a distant band can pull a mark far out, and the centre too.", "Densities of states are of both spins, and are converged to about 5%, except beside narrow peaks and in dips. Those at the Fermi level are averaged over about 0.1 eV, so beside a steep edge they take in its tail.", "The rest of the states lies in shells that aren't named, such as most elements' outer s, or in no orbital, as between the atoms. Most metals' empty p shells aren't projected on, so their neighbours' counts and shares take in part of that weight.", "The d shell of Y is wide enough to take in part of the neighbours' states, so its weight in the filled states and at the Fermi level can be too high.", "These states are calculated without spin–orbit coupling, which would split Pt 5d."], "values": {"filled_shells": {"Y 4d": {"electrons_per_atom": 2.1, "centre_eV": -2.94, "lower_mark_eV": -8.5, "upper_mark_eV": -0.3}, "Pt 5d": {"electrons_per_atom": 8.9, "centre_eV": -3.95, "lower_mark_eV": -6.1, "upper_mark_eV": -1.5}, "Cu 3d": {"electrons_per_atom": 9.7, "centre_eV": -2.82, "lower_mark_eV": -4.6, "upper_mark_eV": -1.6}, "As 4s": {"electrons_per_atom": 1.6, "centre_eV": -12.46, "lower_mark_eV": -13.3, "upper_mark_eV": -5.6}, "As 4p": {"electrons_per_atom": 3.6, "centre_eV": -4.97, "lower_mark_eV": -7.2, "upper_mark_eV": -1.0}}, "states_at_the_fermi_level_per_eV_per_atom": 0.48, "mean_states_per_eV_per_atom_in_ranges_from_the_fermi_level": {"−1.5 to 0 eV": 0.54, "−0.3 to 0 eV": 0.59, "0 to 0.3 eV": 0.39, "0 to 1.5 eV": 0.35}, "shares_at_the_fermi_level_percent": {"Pt 5d": 30, "Y 4d": 26, "As 4p": 20, "As 4s": 5, "Cu 3d": 3, "the rest": 16}, "states_at_the_fermi_level_per_eV_per_atom_of_its_element": {"Y 4d": 0.62, "Pt 5d": 0.36, "Cu 3d": 0.16, "As 4s": 0.074, "As 4p": 0.32}}, "structure": {"cell": {"a": 4.274, "c": 10.022}, "sites": [["Y", "2g", 0, 0.5, 0.2464], ["Pt", "1a", 0, 0, 0], ["Pt", "1b", 0.5, 0.5, 0], ["Pt", "2g", 0, 0.5, 0.6256], ["Cu", "1c", 0.5, 0.5, 0.5], ["As", "1d", 0, 0, 0.5], ["As", "2g", 0, 0.5, 0.8634]], "relaxed_in": "r²SCAN", "starting_structure": "a guess, made by putting other elements into a known structure and scaling its cell"}, "ground_state": {"method": "r²SCAN", "program": "our DFT code", "energy_above_hull_meV_per_atom": 150, "magnetic_order": "none"}, "notes_on_the_results": {"notes": ["Within 1.5 eV of the Fermi level the density of states, per eV and atom and averaged over about 0.1 eV, is highest (0.73) at −0.50 eV. It stays above half of that from −0.72 to +0.42 eV. Within 1.5 eV of the Fermi level it is lowest (0.25) at −0.90 eV."]}, "run_times": {"this_property": ["Our DFT code, r²SCAN single point with density of states (10 atoms, 256 k-points, 1,575-point k-mesh for the density of states): 29 s on 16 vCPUs (AMD EPYC)."]}}